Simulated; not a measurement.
{"formula": "Gd2SiAt2", "space_group": "P-3m1", "property": "band gap", "method": {"name": "HSE06, without phonons or spin–orbit coupling", "program": "dft", "known_error": "In our tests on 27 semiconductors to which it gave under 1 eV, HSE06 missed the measured gap by 0.2 eV on average."}, "notes": ["Whether the gap is direct is judged in the zone of the magnetic cell, which is twice as large as the crystal's primitive cell and folds its bands.", "HSE06 with spin–orbit coupling isn't set up here for magnets.", "Spin–orbit coupling, which is left out, may change this gap.", "The remaining notes are on the crystal's structure and ground state.", "Nearly all the compounds of At from which the hull is built are copies of like elements' compounds, so a missing competing phase is likelier than usual.", "Spin–orbit coupling, left out unless a result names it, is strong in At. In our r²SCAN tests it raised four astatides' formation energies by 0.2 eV per At atom, lowered KAtF₄'s by as much, and narrowed the astatides' gaps by up to 0.9 eV.", "r²SCAN+rVV10 can choose the wrong magnetic order, or give one to a crystal that really has none."], "values": {"band_gap_eV": 0.39, "gap_type": "indirect, but nearly direct", "least_direct_gap_eV": 0.4, "band_gap_with_spin_orbit_eV": null}, "structure": {"cell": {"a": 4.275, "c": 10.904}, "sites": [["Gd", "2d", "1/3", "2/3", 0.1434], ["Si", "1a", 0, 0, 0], ["At", "2d", "1/3", "2/3", 0.6614]], "relaxed_in": "r²SCAN+rVV10", "starting_structure": "a guess, made by putting other elements into another crystal's structure, with its cell estimated from like compounds, by learned potentials and a fit to DFT's volumes"}, "ground_state": {"method": "r²SCAN+rVV10", "program": "dft", "energy_above_hull_meV_per_atom": 0, "band_gap_eV": 0.24, "band_gap_with_spin_orbit_eV": 0.0, "magnetic_order": "antiferromagnetic"}, "run_times": {"this_property": ["HSE06 single point with band energies, 3 runs (10 atoms, 30 k-points, spin-polarised): from 81 s (bands at 6 k-points) to 2.9 min (bands at 9 k-points) on 16 vCPUs, summing to 5.8 min.", "PBEsol+U single point, 2 runs (10 atoms, 8 k-points, spin-polarised): 29 to 30 s each on 4 vCPUs (Intel Xeon).", "PBEsol+U search for the lowest filling of the orbitals (10 atoms, 8 k-points, spin-polarised, light settings): 99 s on 4 vCPUs (Intel Xeon).", "Together these used 1.7 vCPU-hours."]}}